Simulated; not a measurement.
{"series": "The slip by 1/3[1 -1 0 0] on (0 0 0 1), in the glide set in wurtzite AlN, by normal strain", "what_changes": "the normal strain", "about": "These values are gathered from the members' own records, and the series may have further members that aren't given here. A pair of members is compared in the methods that have both. The methods disagree on it if two put it in opposite orders, each by more than any stated margin, and it's otherwise too close to tell if one is within that margin. Signs are counted likewise. A percentage is null where the mean size is within the margin. Agreement between methods doesn't show that they're right.", "quantities": [{"quantity": "the highest energy on the straight path, in mJ/m²", "methods_and_checks": [{"for": ["−3% of normal strain", "+3% of normal strain"], "about": "r²SCAN relaxed a member in the DFT code, with plane waves and PAW, and any other functional is a single point on that structure, scaled to its own volume but for HSE06 and TASK. The strain lies along the normal, with the plane's lattice held. Every functional's energy is at r²SCAN's constant normal stress, and counts the work done against that, which is most of the strain's effect, so their agreement on it says little. The energy of slip hasn't been checked against measurements. The effect of strain or of carriers hasn't been checked against measurements."}, {"for": ["none"], "about": "r²SCAN relaxed a member in the DFT code, with plane waves and PAW, and any other functional is a single point on that structure, scaled to its own volume but for HSE06 and TASK. The energy of slip hasn't been checked against measurements."}], "members": [{"member": "−3% of normal strain", "r2SCAN": 2785.0, "HSE06": 2812.0, "PBEsol": 2676.0, "LDA": 2807.0}, {"member": "none", "r2SCAN": 2485.0, "HSE06": 2501.0, "PBEsol": 2358.0, "LDA": 2485.0}, {"member": "+3% of normal strain", "r2SCAN": 2256.0, "HSE06": 2266.0, "PBEsol": 2116.0, "LDA": 2239.0}], "agreement": {"margin": 5.0, "all methods": {"on_each_member's_sign": {"agree": 3, "disagree": 0}, "on_each_pair's_order": {"agree": 3, "disagree": 0}}, "HSE06 against r2SCAN": {"on_each_member's_sign": {"agree": 3, "disagree": 0}, "on_each_pair's_order": {"agree": 3, "disagree": 0}, "mean_difference": 17.7, "mean_absolute_difference_as_percent_of_the_mean_size": 0.7, "mean_absolute_difference_in_changes_between_members_as_percent_of_their_mean_size": 3.2}, "PBEsol against r2SCAN": {"on_each_member's_sign": {"agree": 3, "disagree": 0}, "on_each_pair's_order": {"agree": 3, "disagree": 0}, "mean_difference": -125.0, "mean_absolute_difference_as_percent_of_the_mean_size": 5.0, "mean_absolute_difference_in_changes_between_members_as_percent_of_their_mean_size": 5.9}, "LDA against r2SCAN": {"on_each_member's_sign": {"agree": 3, "disagree": 0}, "on_each_pair's_order": {"agree": 3, "disagree": 0}, "mean_difference": 1.67, "mean_absolute_difference_as_percent_of_the_mean_size": 0.5, "mean_absolute_difference_in_changes_between_members_as_percent_of_their_mean_size": 7.4}}}]}